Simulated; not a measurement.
{"series": "Wet etching by HF with HCl, with 3 further water molecules: Si–OSi(OH)₃, with OH or F on the centre", "what_changes": "the number of F groups on the centre", "about": "These values are gathered from the members' own records, and the series may have further members that aren't given here. A pair of members is compared in the methods that have both. The methods disagree on it if two put it in opposite orders, each by more than any stated margin, and it's otherwise too close to tell if one is within that margin. Signs are counted likewise. A percentage is null where the mean size is within the margin. Agreement between methods doesn't show that they're right.", "quantities": [{"quantity": "the free-energy barrier at 25 °C, in kJ/mol, as the largest rise from the separate reactants, their complex or an intermediate", "methods_and_checks": ["Each cluster is a free molecule, whose name gives the bond that breaks after a dash, or as atoms 1 and 2 of its SMILES, and one step's rate isn't a film's etch rate. The functionals' values are def2-TZVPD single points by PySCF 2.15.1, in SMD water unless another continuum is named, on B3LYP-D4's structures, which a learned potential proposed, and with B3LYP-D4's vibrations. Any CCSD(T) is Psi4 1.11's DLPNO, with MP2's correction to the basis limit and ωB97M-V's solvation. The separate reactants are the cluster alone, and the etchant with its waters, each at 1 mol/L but for water, which is pure. Every method's barrier is along the path whose top is the lowest found by ωB97M-V, though it may start from a minimum beside that path, and every method's highest free energy is on that same path, which needn't be the lowest by the other methods. These calculations missed their check against measurements. ωB97M-V's barriers are 13 kJ/mol (17%) off on average for molecules in water, and order 49 of 53 clearly different pairs rightly, but its differences are about as far off as the measured ones are large. Against films' etch rates it's 27 kJ/mol (30%) off for Si, Ge and their compounds, and 44 (54%) too low for metals' oxides. It orders only 24 of 35 clear pairs of films rightly, and wrongly makes nitride faster than silica in dilute HF, and Ge slower than Si in H₂O₂.", "The etchant's parts start together, and the cost of bringing them together from a dilute bath is left out."], "members": [{"member": "Si(OH)₃–OSi(OH)₃", "note": "Associative. Its zero leaves out the coming together of Cl⁻, H₃O⁺ and HF from a dilute bath, whose free energy is +45 kJ/mol by ωB97M-V at 1 mol/L, from three waters round each.", "ωB97M-V": 48.8, "PBE0-D3(BJ)": 49.5, "r²SCAN-D4": 42.8, "LC-ωPBE-D3(BJ)": 53.5, "ωB97M-V in C-PCM": 51.2}, {"member": "Si(OH)₂F–OSi(OH)₃", "note": "Associative. Its zero leaves out the coming together of Cl⁻, H₃O⁺ and HF from a dilute bath, whose free energy is +45 kJ/mol by ωB97M-V at 1 mol/L, from three waters round each.", "ωB97M-V": 37.4, "PBE0-D3(BJ)": 37.5, "r²SCAN-D4": 33.2, "LC-ωPBE-D3(BJ)": 41.3, "ωB97M-V in C-PCM": 37.3}, {"member": "Si(OH)F₂–OSi(OH)₃", "note": "Associative. Its zero leaves out the coming together of Cl⁻, H₃O⁺ and HF from a dilute bath, whose free energy is +45 kJ/mol by ωB97M-V at 1 mol/L, from three waters round each.", "ωB97M-V": 36.4, "PBE0-D3(BJ)": 36.8, "r²SCAN-D4": 32.6, "LC-ωPBE-D3(BJ)": 40.4, "ωB97M-V in C-PCM": 36.1}, {"member": "SiF₃–OSi(OH)₃", "note": "Associative. Its zero leaves out the coming together of Cl⁻, H₃O⁺ and HF from a dilute bath, whose free energy is +45 kJ/mol by ωB97M-V at 1 mol/L, from three waters round each.", "ωB97M-V": 27.9, "PBE0-D3(BJ)": 37.7, "r²SCAN-D4": 26.7, "LC-ωPBE-D3(BJ)": 34.3, "ωB97M-V in C-PCM": 41.5}], "agreement": {"margin": 4.0, "all methods": {"on_each_member's_sign": {"agree": 4, "disagree": 0}, "on_each_pair's_order": {"agree": 3, "disagree": 2, "too_close_to_tell": 1}}, "PBE0-D3(BJ) against ωB97M-V": {"on_each_member's_sign": {"agree": 4, "disagree": 0}, "on_each_pair's_order": {"agree": 3, "disagree": 0, "too_close_to_tell": 3}, "mean_difference": 2.75, "mean_absolute_difference_as_percent_of_the_mean_size": 7.3, "mean_absolute_difference_in_changes_between_members_as_percent_of_their_mean_size": 46.2}, "r²SCAN-D4 against ωB97M-V": {"on_each_member's_sign": {"agree": 4, "disagree": 0}, "on_each_pair's_order": {"agree": 5, "disagree": 0, "too_close_to_tell": 1}, "mean_difference": -3.8, "mean_absolute_difference_as_percent_of_the_mean_size": 10.1, "mean_absolute_difference_in_changes_between_members_as_percent_of_their_mean_size": 23.2}, "LC-ωPBE-D3(BJ) against ωB97M-V": {"on_each_member's_sign": {"agree": 4, "disagree": 0}, "on_each_pair's_order": {"agree": 5, "disagree": 0, "too_close_to_tell": 1}, "mean_difference": 4.75, "mean_absolute_difference_as_percent_of_the_mean_size": 12.6, "mean_absolute_difference_in_changes_between_members_as_percent_of_their_mean_size": 12.9}, "ωB97M-V in C-PCM against ωB97M-V": {"on_each_member's_sign": {"agree": 4, "disagree": 0}, "on_each_pair's_order": {"agree": 3, "disagree": 2, "too_close_to_tell": 1}, "mean_difference": 3.9, "mean_absolute_difference_as_percent_of_the_mean_size": 10.9, "mean_absolute_difference_in_changes_between_members_as_percent_of_their_mean_size": 69.4}}}, {"quantity": "the path's highest free energy above the separate reactants at 25 °C, in kJ/mol", "methods_and_checks": ["Each cluster is a free molecule, whose name gives the bond that breaks after a dash, or as atoms 1 and 2 of its SMILES, and one step's rate isn't a film's etch rate. The functionals' values are def2-TZVPD single points by PySCF 2.15.1, in SMD water unless another continuum is named, on B3LYP-D4's structures, which a learned potential proposed, and with B3LYP-D4's vibrations. Any CCSD(T) is Psi4 1.11's DLPNO, with MP2's correction to the basis limit and ωB97M-V's solvation. The separate reactants are the cluster alone, and the etchant with its waters, each at 1 mol/L but for water, which is pure. Every method's barrier is along the path whose top is the lowest found by ωB97M-V, though it may start from a minimum beside that path, and every method's highest free energy is on that same path, which needn't be the lowest by the other methods. These calculations missed their check against measurements. ωB97M-V's barriers are 13 kJ/mol (17%) off on average for molecules in water, and order 49 of 53 clearly different pairs rightly, but its differences are about as far off as the measured ones are large. Against films' etch rates it's 27 kJ/mol (30%) off for Si, Ge and their compounds, and 44 (54%) too low for metals' oxides. It orders only 24 of 35 clear pairs of films rightly, and wrongly makes nitride faster than silica in dilute HF, and Ge slower than Si in H₂O₂.", "The etchant's parts start together, and the cost of bringing them together from a dilute bath is left out."], "members": [{"member": "Si(OH)₃–OSi(OH)₃", "ωB97M-V": 48.8, "PBE0-D3(BJ)": 49.5, "r²SCAN-D4": 42.8, "LC-ωPBE-D3(BJ)": 53.5, "ωB97M-V in C-PCM": 51.2}, {"member": "Si(OH)₂F–OSi(OH)₃", "ωB97M-V": 37.4, "PBE0-D3(BJ)": 37.5, "r²SCAN-D4": 33.2, "LC-ωPBE-D3(BJ)": 41.3, "ωB97M-V in C-PCM": 37.3}, {"member": "Si(OH)F₂–OSi(OH)₃", "ωB97M-V": 36.4, "PBE0-D3(BJ)": 36.8, "r²SCAN-D4": 32.6, "LC-ωPBE-D3(BJ)": 40.4, "ωB97M-V in C-PCM": 36.1}, {"member": "SiF₃–OSi(OH)₃", "ωB97M-V": 27.9, "PBE0-D3(BJ)": 37.7, "r²SCAN-D4": 26.7, "LC-ωPBE-D3(BJ)": 34.3, "ωB97M-V in C-PCM": 41.5}], "agreement": {"margin": 4.0, "all methods": {"on_each_member's_sign": {"agree": 4, "disagree": 0}, "on_each_pair's_order": {"agree": 3, "disagree": 2, "too_close_to_tell": 1}}, "PBE0-D3(BJ) against ωB97M-V": {"on_each_member's_sign": {"agree": 4, "disagree": 0}, "on_each_pair's_order": {"agree": 3, "disagree": 0, "too_close_to_tell": 3}, "mean_difference": 2.75, "mean_absolute_difference_as_percent_of_the_mean_size": 7.3, "mean_absolute_difference_in_changes_between_members_as_percent_of_their_mean_size": 46.2}, "r²SCAN-D4 against ωB97M-V": {"on_each_member's_sign": {"agree": 4, "disagree": 0}, "on_each_pair's_order": {"agree": 5, "disagree": 0, "too_close_to_tell": 1}, "mean_difference": -3.8, "mean_absolute_difference_as_percent_of_the_mean_size": 10.1, "mean_absolute_difference_in_changes_between_members_as_percent_of_their_mean_size": 23.2}, "LC-ωPBE-D3(BJ) against ωB97M-V": {"on_each_member's_sign": {"agree": 4, "disagree": 0}, "on_each_pair's_order": {"agree": 5, "disagree": 0, "too_close_to_tell": 1}, "mean_difference": 4.75, "mean_absolute_difference_as_percent_of_the_mean_size": 12.6, "mean_absolute_difference_in_changes_between_members_as_percent_of_their_mean_size": 12.9}, "ωB97M-V in C-PCM against ωB97M-V": {"on_each_member's_sign": {"agree": 4, "disagree": 0}, "on_each_pair's_order": {"agree": 3, "disagree": 2, "too_close_to_tell": 1}, "mean_difference": 3.9, "mean_absolute_difference_as_percent_of_the_mean_size": 10.9, "mean_absolute_difference_in_changes_between_members_as_percent_of_their_mean_size": 69.4}}}]}